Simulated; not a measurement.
{"formula": "Y2Ni9In", "space_group": "Cmmm", "property": "Bader charges", "method": {"name": "r²SCAN, with Bader's analysis of the density", "program": "our DFT code", "known_error": "In our tests on over 100 crystals, our DFT code's and VASP's mean charges of an element differed by 0.01 e in the median, and by about 0.3 e at most, in perchlorates, where our DFT code's match a calculation with all the electrons."}, "notes": ["A Bader charge is not an oxidation state: in a salt it's usually smaller, and in an alloy it also counts how the atoms share the space.", "Our own script averages the atoms' charges, and gives any maximum of the density on a bond between two like atoms of a non-metal or metalloid to those atoms.", "Electrons between the atoms, as in an electride, count as an atom's unless the density has a maximum there."], "caution": "The crystal's structure or ground state is in some doubt; see the notes after the results.", "structure": {"cell": {"a": 4.836, "b": 8.744, "c": 8.028}, "sites": [["Y", "4k", 0, 0, 0.2264], ["Ni", "2b", 0.5, 0, 0], ["Ni", "4e", 0.25, 0.25, 0], ["Ni", "4f", 0.25, 0.25, 0.5], ["Ni", "8n", 0, 0.3188, 0.244], ["In", "2c", 0.5, 0, 0.5]], "relaxed_in": "r²SCAN", "starting_structure": "a guess, made by putting other elements into a structure that a learned potential had relaxed, and scaling its cell"}, "values": {"mean_charges_e": {"Y": 1.72, "Ni": -0.4, "In": 0.12}, "mean_basin_volumes_Å3": {"Y": 14.6, "Ni": 13.6, "In": 18.0}}, "ground_state": {"method": "r²SCAN", "program": "our DFT code", "energy_above_hull_meV_per_atom": 43, "magnetic_order": "ferromagnetic"}, "notes_on_the_results": {"notes": ["The remaining notes are on the crystal's structure and ground state.", "DFT often gives a metal weak moments that the real one lacks, so this one's may not be real."]}, "run_times": {"this_property": ["Our DFT code, r²SCAN single point with Bader charges (12 atoms, 480 k-points, spin-polarised): 38 s on 16 vCPUs (AMD EPYC)."]}}